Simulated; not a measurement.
{"formula": "Sr6ZnTc2O12", "space_group": "C2/m", "property": "effective masses", "method": {"name": "r²SCAN without spin–orbit coupling or phonons, as the bare bands' conductivity masses, averaged over each edge's carriers at 300 K", "program": "The DFT code and BoltzTraP2 26.3.1", "known_error": "We have no test on magnets or on bands as narrow as its holes', whose masses depend strongly on the functional, and whose real carriers often hop as small polarons."}, "notes": ["A carrier's mass is the harmonic mean over directions.", "The distance to the next band is the least at one k-point, among the states within 0.1 eV of the edge.", "The masses are averaged over magnetic domains.", "The moments are held in their order, which a real crystal may have lost at 300 K. Another order, even of nearly the same energy, can halve or double a heavy mass.", "Values are capped at 50 mₑ. A heavier mass is only rough, and the interpolation's noise can make it far too light.", "The calculated cell is nearly 6 copies of a smaller one. That folds the bands, so the next band can be the same one, brought from another wavevector.", "The remaining notes are on the crystal's structure and ground state.", "r²SCAN can choose the wrong magnetic order, or give one to a crystal that really has none."], "caution": "Some of these results are doubtful; see the notes after them.", "structure": {"cell": {"a": 16.614, "b": 5.532, "c": 6.925, "beta": 113.55}, "sites": [["Sr", "4i", 0.1109, 0, 0.7069], ["Sr", "4i", 0.2071, 0, 0.2951], ["Sr", "4i", 0.4514, 0, 0.7116], ["Zn", "2a", 0, 0, 0], ["Tc", "4i", 0.3325, 0, 0.0013], ["O", "4e", 0.25, 0.25, 0], ["O", "4i", 0.0561, 0, 0.3322], ["O", "4i", 0.2798, 0, 0.6822], ["O", "4i", 0.3855, 0, 0.3175], ["O", "8j", 0.0877, 0.2596, 0.0007]], "relaxed_in": "r²SCAN", "starting_structure": "a guess, made by putting other elements into another crystal's structure, and relaxing or resizing it with learned potentials"}, "values": {"electron_mass_mₑ": 2.0, "electron_masses_by_direction_mₑ": {"along b": 1.1, "along a": 1.6, "normal to the ab plane": "over 50"}, "electron_density_of_states_mass_mₑ": 3.6, "effective_density_of_conduction_states_at_300_K_per_cm3": 1.7e+20, "distance_to_the_next_conduction_band_of_its_spin_eV": 0.04, "hole_mass_mₑ": 7.0, "hole_masses_by_direction_mₑ": {"at 12° from a": 6.9, "along b": 6.9, "at 12° from the normal to the ab plane": 7.2}, "hole_density_of_states_mass_mₑ": 7.7, "effective_density_of_valence_states_at_300_K_per_cm3": 5.4e+20, "distance_to_the_next_valence_band_of_its_spin_eV": 0.0}, "ground_state": {"method": "r²SCAN", "program": "dft", "energy_above_hull_meV_per_atom": 0, "magnetic_order": "antiferromagnetic"}, "notes_on_the_results": {"notes": ["Electrons: 1.14 mₑ along b, 1.56 along a and 410 normal to the ab plane, with a harmonic mean of 1.98. Their density-of-states mass, with all bands and valleys, is 3.57 mₑ. At the edge's own wavevector, the next band of its spin lies 0.18 eV higher. Among the states within 0.1 eV of the edge, that vertical distance falls to about 0.04 eV.", "The gap of these bands, 0.34 eV, is well under HSE06's, 1.47, but HSE06 can overstate the gaps of such compounds, so either may be the nearer.", "The real crystal may be a metal, without these band edges.", "The remaining notes are on the crystal's structure and ground state.", "In its magnetic order, a distortion strains the crystal by up to 1.0% and shifts atoms by up to 0.02 Å, which is averaged out in the structure that is given.", "Without a U, the gap in r²SCAN of a compound with moments on an open d shell can be several times too narrow."]}, "run_times": {"this_property": ["r²SCAN single point with band energies, 5 runs (42 atoms, 100 k-points, spin-polarised): from 2.1 min (bands at 294 k-points) to 6.5 min (bands at 320 k-points) on 16 vCPUs, summing to 21 min.", "BoltzTraP2, band interpolation and Boltzmann transport (42 atoms, 12 bands, 563 irreducible k-points): 8 s on 4 vCPUs (AMD EPYC).", "Together these used 5.5 vCPU-hours."]}}